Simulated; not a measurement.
{"material": "P4₂/mnm V₈N(100) on Ia-3 Gd₂O₃(110)", "family": "metals on semiconductors and insulators", "design": {"substrate": "Gd2O3", "film": "V8N", "fit": 1}, "method": "One abrupt interface between two stoichiometric slabs in vacuum, at 0 K, with the film strained to the substrate. Indices are on the axes of each space group's standard setting. Each crystal was relaxed beforehand in r²SCAN+rVV10 in VASP. The learned potential PET-MAD ranked its faces and endings, and with D3 chose the arrangement, and but for magnetic metals and some other magnets set the film's thinning and inner displacements and each slab's far face, which DFT holds as they are. r²SCAN+rVV10 in our DFT code (PAW, 480 eV, dipole correction) relaxed up to 6 Å on each side of the interface, and the same atoms of each slab alone, for up to three pairs of endings. The values are those of the pair with the highest work of separation less the cost of its two cuts, which is the potential's less what the bare slabs gain in DFT. Band edges are those of the unstrained bulk crystals in HSE06, plus any spin–orbit shift from r²SCAN in VASP, lined up by the atoms' potentials in each slab's middle, and followed to the interface along any field there.", "check_against_measurements": {"summary": "The barriers were compared with published measurements on 249 pairs, whatever face was measured and with a pair's two barriers related by its measured gap, and were 0.45 eV off for electrons and 0.53 for holes (root mean square), with the largest misses on wide gaps. Their differences between two substrates under one metal beat predicting none, though for electrons only narrowly without the gaps of over 5 eV, but those between two metals on one substrate didn't: they were 0.44 eV off against 0.38, though 70% of those measured at 0.2 eV or more had the right sign. The works were compared with those of 62 pairs, mostly from liquid drops on ceramics or glass and then raised by 28% (the median by which the solid metals' calculated surface energies exceed their liquids' measured surface tensions), and were 0.76 J/m² too high on average, most of all on nitrides, SiC and diamond, and their differences were worse than predicting none (1.04 against 0.54 J/m²). The dipole is unchecked. Where two metals' barriers were calculated to differ by 0.65 eV or more, the measured difference was typically a third of that, so a ranking of metals is the calculation's, and may not hold in real contacts. The 25 electron barriers that were calculated at 0.6 eV or less, with 1.5 eV or more for holes, were 0.5 eV too low on average. About a fifth of the library was added after this comparison: most of its magnets, ordered alloys and semimetals, every crystal of over 24 atoms, and those with Pr, Nd or a noble gas. Eleven electron barriers with those metals, seven of them Cr's, were then 0.77 eV off, or 0.43 without Cr on BN, which was 2.2 eV too low. Three more were stopped unfinished.", "properties": {"electron barrier": {"bar": "missed, with an error in a change of substrate of 0.63 eV, against a bar of 0.40 and 1.31 for predicting no change", "least_change_taken_as_resolved": "0.65 eV"}, "hole barrier": {"bar": "missed, with an error in a change of substrate of 0.80 eV, against a bar of 0.40 and 1.71 for predicting no change", "least_change_taken_as_resolved": "0.8 eV"}}, "failed": {"a barrier's change between two metals on one substrate": "an error of 0.44 eV, against a bar of 0.40 and 0.38 for predicting no change", "work of separation": "an error in a change of 1.04 J/m², against a bar of 0.45 and 0.54 for predicting no change"}}, "known_limit": "Against measurements of liquid metals on crystals with a gap, this method's works of separation did worse than predicting no change. They are those of ideal, clean faces, and can be many times the measured ones, above all on diamond, SiC and nitrides. Where our DFT code holds a lanthanide's 4f shell in the core, it uses pslibrary's PAW files with an added f projector. That projector was set by agreement with VASP, so a repeat in VASP isn't wholly independent.", "warnings": ["The 4f electrons of Gd are held in the core, as for a trivalent atom, by pslibrary's PAW files with an added f projector that was set by agreement with VASP.", "Only those faces of Gd₂O₃ that have small cells were tried, so it may have one of lower energy.", "Nothing tests how far the two crystals would react in time, or whether this interface could be grown. Other faces, endings or oxygen contents can give very different values."], "substrate": {"formula": "Gd2O3", "space_group": "Ia-3", "lattice_lengths_A": [10.717, 10.717, 10.717], "face": "(110)", "cells_in_the_ending": 1, "outer_planes_before_relaxing": "GdO₃, Gd₃O₂ at 0.4 Å, O at 0.6 Å, Gd₃O₃ at 2.1 Å", "on_the_relaxed_bare_face": "each element's outermost atom lies at a depth of 0.0 Å for O and 0.2 Å for Gd", "hse06_gap_eV": 5.39, "r2scan_rvv10_gap_without_spin_orbit_coupling_eV": 4.34, "spin_orbit_coupling_included": true, "bare_ionisation_energy_eV": 5.9, "bare_electron_affinity_eV": 0.5}, "film": {"formula": "V8N", "space_group": "P4_2/mnm", "lattice_lengths_A": [8.673, 8.673, 2.954], "face": "(100)", "cells_in_the_ending": 1, "outer_planes_before_relaxing": "V₂, V₂ at 0.4 Å, N at 1.4 Å, V₃ at 2.4 Å", "on_the_relaxed_bare_face": "each element's outermost atom lies at a depth of 0.0 Å for V and 1.2 Å for N", "note": "The lattice lengths are the unstrained crystal's, and the bare levels the strained film's.", "bare_work_function_eV": 4.7}, "fit": "3 cells of V₈N(100) on 1 of Gd₂O₃(110), with [01-1] along [1-1-1], in 81.2 Å² and 181 atoms; the film is strained by +4.7% and +0.9% in the plane and −2.9% along its normal", "values": {"electron_barrier_eV": 1.09, "hole_barrier_eV": 4.3, "work_of_separation_J_per_m2": 1.99, "shortest_distance_across_A": 2.02, "interface_dipole_eV": 3.11}, "standard_errors": {"work_of_separation_J_per_m2": 0.13, "electron_barrier_eV": 0.05, "hole_barrier_eV": 0.05, "interface_dipole_eV": 0.4, "shortest_distance_across_A": 0.08}, "definitions": {"electron_barrier_eV": "The substrate's conduction edge less the Fermi level.", "hole_barrier_eV": "The Fermi level less the substrate's valence edge.", "work_of_separation_J_per_m2": "The energy to part the interface into two relaxed slabs, with the film still strained.", "shortest_distance_across_A": "The shortest distance between an atom of the substrate and one of the film.", "interface_dipole_eV": "How far joining raises the film's levels against the substrate's, from where a common vacuum level puts them.", "standard_errors": "Rough allowances for tied endings, a field in a slab, charge in r²SCAN's bands or a semimetal's gap on the k-mesh. They aren't statistical, and leave out the method's own error."}, "search": ["the learned potential PET-MAD, with D3's dispersion, relaxed 120 placings of 6 pairs of endings, and has a work of separation of 2.11 J/m² for this one", "Gd₂O₃ ends, before relaxing and in one cell of its face, in GdO₃, Gd₃O₂ at 0.4 Å, O at 0.6 Å, Gd₃O₃ at 2.1 Å", "V₈N ends, before relaxing and in one cell of its face, in V₂, V₂ at 0.4 Å, N at 1.4 Å, V₃ at 2.4 Å", "the potential has no spin, and was given Y in place of Gd"], "other_endings": ["in the same DFT with Gd₂O₃ ending in Gd₃O₃, GdO₃ at 0.4 Å, GdO₃ at 1.9 Å, Gd₃O₂ at 2.2 Å, which ranks 0.02 J/m² behind: electron barrier 0.99 eV, hole barrier 4.40 eV, dipole +3.42 eV and work of separation 1.97 J/m², with a bare ionisation energy of 5.69 eV for Gd₂O₃ and V–O nearest across (its joined cell's furthest atom, of Gd, moved 0.59 Å)", "in the same DFT with V₈N ending in V₂, V₂ at 2.0 Å, V₂ at 2.2 Å (the cut goes through a plane of V₄, and leaves it partly filled, with V₂), which ranks 0.09 J/m² behind: electron barrier 1.10 eV, hole barrier 4.30 eV, dipole +2.31 eV and work of separation 2.26 J/m², with a bare work function of 3.91 eV for V₈N and V–O nearest across (its joined cell's furthest atom, of V, moved 2.45 Å; less sure, for a rearranged joined cell)", "another pair of endings ties with the first, in this ranking or in the potential's alone, so its values could have come first"], "bonding": "shortest distance across 2.02 Å (V–O, the film's atom first); contacts within 1.17 times their covalent radii and 0.7 Å of both atoms' shortest: V–O 12.3 per nm² at 2.02–2.51 Å, V–Gd 3.7 per nm² at 2.80–3.27 Å", "structure": {"cell_A": [[9.281, 0.0, 0.0], [-3.094, 8.75, 0.0], [0.0, 0.0, 43.2]], "symbols": "Gd O O O Gd Gd O O O Gd O Gd O O Gd Gd O O Gd O Gd O O O Gd Gd O O O Gd O Gd O O Gd Gd O O Gd O Gd O O O Gd Gd O O O Gd O Gd O O Gd Gd O O Gd O Gd O O O Gd Gd O O O Gd O Gd O O Gd Gd O O Gd O Gd O O O Gd Gd O O O Gd O Gd O O Gd Gd O O Gd O V V V V N V V V V V V V V N V V V V V V V V N V V V V V V V V N V V V V V V V V N V V V V V V V V N V V V V V V V V N V V V V V V V V N V V V V V V V V N V V V V", "substrate_atoms": 100, "positions_from_the_learned_potential_A": [[1.77, 5.19, 6.71], [5.5, 8.12, 6.68], [5.23, 0.87, 6.64], [3.97, 5.2, 6.76], [4.45, 2.97, 6.91], [-1.78, 7.34, 6.91], [6.57, 3.3, 7.05], [2.1, 3.13, 6.98], [-0.42, 5.6, 6.87], [7.39, 1.2, 7.06], [-0.76, 8.65, 8.24], [4.45, 6.7, 8.26], [2.08, 6.52, 8.38], [-0.49, 2.3, 8.53], [-1.51, 4.33, 8.5], [1.52, 8.74, 8.56], [6.69, 6.4, 8.67], [4.06, 2.18, 8.91], [1.71, 2.02, 8.84], [6.86, 0.11, 8.9], [-1.33, 7.49, 10.26], [6.68, 3.29, 10.3], [4.11, 5.67, 10.28], [-0.48, 5.33, 10.39], [1.74, 5.74, 10.48], [7.92, 1.39, 10.47], [2.07, 3.52, 10.54], [0.83, 7.92, 10.62], [0.86, 0.79, 10.64], [4.46, 3.44, 10.7], [3.95, 8.74, 11.99], [7.54, 4.51, 12.07], [-2.35, 6.8, 12.08], [3.83, 1.87, 12.21], [4.64, 6.56, 12.31], [1.55, 2.19, 12.31], [-0.74, 2.5, 12.4], [2.35, 6.32, 12.53], [1.74, 8.61, 12.55], [5.33, 4.38, 12.63], [7.93, 0.96, 13.96], [2.24, 3.55, 14.04], [-0.86, 5.19, 14.05], [1.01, 0.88, 14.13], [-1.74, 7.38, 14.2], [4.45, 3.01, 14.2], [0.49, 7.81, 14.27], [5.18, 7.49, 14.36], [5.7, 1.11, 14.37], [1.35, 5.61, 14.44], [5.45, 4.3, 15.78], [1.35, 2.32, 15.86], [8.27, 2.14, 15.87], [2.6, 6.7, 16.0], [4.64, 0.0, 16.1], [-1.55, 4.38, 16.1], [3.58, 2.05, 16.19], [-2.08, 6.61, 16.32], [4.83, 6.43, 16.33], [0.74, 4.45, 16.42], [4.83, 3.14, 17.75], [0.49, 7.64, 17.82], [1.01, 1.26, 17.84], [5.7, 0.94, 17.92], [7.93, 1.37, 17.99], [1.74, 5.74, 17.99], [5.18, 7.87, 18.06], [7.04, 3.56, 18.14], [3.95, 5.2, 18.16], [-1.74, 7.79, 18.23], [0.92, 4.35, 19.56], [4.43, 0.13, 19.59], [3.87, 2.42, 19.69], [6.89, 6.24, 19.77], [1.58, 2.17, 19.81], [4.63, 6.56, 19.81], [2.36, 6.91, 19.99], [8.59, 1.94, 20.11], [-1.31, 4.26, 19.97], [-0.88, 8.74, 20.13], [1.76, 5.33, 21.49], [5.26, 7.89, 21.61], [5.31, 0.89, 21.69], [4.06, 5.22, 21.62], [4.47, 3.06, 21.74], [-1.82, 7.37, 21.69], [6.71, 3.43, 21.65], [2.16, 3.12, 21.87], [-0.44, 5.59, 21.76], [7.52, 1.21, 21.91], [2.3, 0.05, 22.95], [4.38, 6.62, 23.33], [2.09, 6.62, 23.48], [-0.62, 2.26, 23.44], [-1.35, 4.33, 23.28], [1.28, 8.63, 23.41], [6.58, 6.08, 23.67], [3.83, 2.33, 24.45], [1.56, 1.96, 23.62], [7.4, 0.07, 24.27], [0.14, 6.0, 36.56], [1.34, 8.06, 36.21], [3.76, 7.27, 36.12], [8.36, 0.7, 35.97], [-2.36, 8.39, 35.48], [-0.92, 7.26, 34.42], [1.7, 6.55, 34.27], [3.21, 8.72, 34.17], [5.67, 7.95, 33.97], [0.95, 7.93, 32.38], [-0.4, 5.81, 32.16], [8.43, 0.73, 32.03], [3.69, 7.26, 32.02], [2.27, 8.39, 31.08], [1.85, 6.61, 30.12], [-0.82, 7.27, 30.12], [5.94, 8.05, 30.02], [6.63, 0.11, 29.75], [-0.11, 5.91, 28.14], [1.28, 8.04, 27.94], [3.78, 7.36, 27.92], [8.48, 0.79, 27.79], [-2.32, 8.34, 26.83], [-0.68, 7.35, 26.13], [1.81, 6.42, 25.51], [3.09, 8.72, 25.95], [5.43, 8.09, 25.72], [2.2, 0.16, 36.56], [3.4, 2.23, 36.21], [5.82, 1.44, 36.12], [7.33, 3.62, 35.97], [-0.3, 2.56, 35.48], [1.14, 1.43, 34.42], [3.76, 0.72, 34.27], [5.27, 2.89, 34.17], [7.74, 2.12, 33.97], [3.01, 2.1, 32.38], [-1.43, 8.73, 32.16], [7.4, 3.64, 32.03], [5.75, 1.42, 32.02], [4.33, 2.56, 31.08], [3.92, 0.78, 30.16], [1.22, 1.49, 30.14], [8.01, 2.22, 29.98], [5.63, 3.01, 29.74], [1.99, 0.09, 28.28], [3.42, 2.25, 27.95], [5.9, 1.51, 27.81], [7.51, 3.72, 27.71], [-0.43, 2.59, 26.74], [1.2, 1.48, 26.4], [3.8, 0.93, 25.98], [5.37, 2.95, 25.67], [7.79, 1.91, 25.28], [1.17, 3.08, 36.56], [2.37, 5.14, 36.21], [4.79, 4.36, 36.12], [6.3, 6.53, 35.97], [-1.33, 5.48, 35.48], [0.11, 4.35, 34.42], [2.73, 3.63, 34.27], [4.24, 5.81, 34.17], [6.71, 5.04, 33.97], [1.98, 5.01, 32.38], [0.63, 2.9, 32.16], [6.37, 6.56, 32.03], [4.72, 4.34, 32.02], [3.3, 5.48, 31.08], [2.89, 3.69, 30.14], [0.19, 4.4, 30.09], [6.97, 5.13, 30.0], [4.59, 5.93, 29.75], [0.91, 3.03, 28.2], [2.32, 5.11, 27.93], [4.9, 4.33, 27.86], [6.52, 6.63, 27.82], [-1.41, 5.51, 26.68], [0.24, 4.41, 26.1], [2.89, 3.64, 25.85], [4.25, 5.81, 26.21], [6.43, 5.27, 25.44]], "relaxed_positions_A": [[1.77, 5.19, 6.71], [5.5, 8.12, 6.68], [5.23, 0.87, 6.64], [3.97, 5.2, 6.76], [4.45, 2.97, 6.91], [-1.78, 7.34, 6.91], [6.57, 3.3, 7.05], [2.1, 3.13, 6.98], [-0.42, 5.6, 6.87], [7.39, 1.2, 7.06], [-0.76, 8.65, 8.24], [4.45, 6.7, 8.26], [2.08, 6.52, 8.38], [-0.49, 2.3, 8.53], [-1.51, 4.33, 8.5], [1.52, 8.74, 8.56], [6.69, 6.4, 8.67], [4.06, 2.18, 8.91], [1.71, 2.02, 8.84], [6.86, 0.11, 8.9], [-1.33, 7.49, 10.26], [6.68, 3.29, 10.3], [4.11, 5.67, 10.28], [-0.48, 5.33, 10.39], [1.74, 5.74, 10.48], [7.92, 1.39, 10.47], [2.07, 3.52, 10.54], [0.83, 7.92, 10.62], [0.86, 0.79, 10.64], [4.46, 3.44, 10.7], [3.95, 8.74, 11.99], [7.54, 4.51, 12.07], [-2.35, 6.8, 12.08], [3.83, 1.87, 12.21], [4.64, 6.56, 12.31], [1.55, 2.19, 12.31], [-0.74, 2.5, 12.4], [2.35, 6.32, 12.53], [1.74, 8.61, 12.55], [5.33, 4.38, 12.63], [7.93, 0.96, 13.96], [2.24, 3.55, 14.04], [-0.86, 5.19, 14.05], [1.01, 0.88, 14.13], [-1.74, 7.38, 14.2], [4.45, 3.01, 14.2], [0.49, 7.81, 14.27], [5.18, 7.49, 14.36], [5.7, 1.11, 14.37], [1.35, 5.61, 14.44], [5.45, 4.3, 15.78], [1.35, 2.32, 15.86], [8.27, 2.14, 15.87], [2.6, 6.7, 16.0], [4.64, 0.0, 16.1], [-1.55, 4.38, 16.1], [3.58, 2.05, 16.19], [-2.08, 6.61, 16.32], [4.83, 6.43, 16.33], [0.74, 4.45, 16.42], [4.83, 3.14, 17.75], [0.49, 7.64, 17.82], [1.01, 1.26, 17.84], [5.7, 0.94, 17.92], [7.93, 1.37, 17.99], [1.74, 5.74, 17.99], [5.18, 7.87, 18.06], [7.04, 3.56, 18.14], [3.95, 5.2, 18.16], [-1.74, 7.79, 18.23], [0.91, 4.36, 19.59], [4.43, 0.15, 19.67], [3.9, 2.44, 19.75], [6.89, 6.25, 19.78], [1.59, 2.18, 19.9], [4.63, 6.55, 19.87], [2.35, 6.9, 20.01], [8.56, 1.93, 20.14], [-1.33, 4.26, 20.05], [-0.87, 8.73, 20.11], [1.75, 5.35, 21.6], [5.25, 7.89, 21.65], [5.32, 0.86, 21.75], [4.08, 5.22, 21.66], [4.46, 3.05, 21.93], [-1.81, 7.41, 21.76], [6.7, 3.47, 21.73], [2.13, 3.15, 21.93], [-0.47, 5.61, 21.81], [7.52, 1.21, 22.03], [2.38, 0.2, 22.82], [4.4, 6.59, 23.42], [2.11, 6.65, 23.58], [-0.62, 2.33, 23.53], [-1.38, 4.4, 23.42], [1.28, 8.68, 23.56], [6.64, 6.35, 23.91], [3.87, 2.27, 24.55], [1.56, 1.98, 23.75], [7.52, 0.05, 24.32], [0.18, 5.95, 36.69], [1.38, 8.01, 36.33], [3.79, 7.22, 36.25], [8.4, 0.65, 36.1], [-2.33, 8.34, 35.61], [-0.89, 7.21, 34.55], [1.73, 6.5, 34.4], [3.25, 8.67, 34.3], [5.71, 7.9, 34.1], [0.99, 7.88, 32.51], [-0.36, 5.76, 32.29], [8.47, 0.68, 32.16], [3.73, 7.2, 32.15], [2.3, 8.34, 31.2], [1.88, 6.55, 30.26], [-0.78, 7.23, 30.27], [5.97, 8.01, 30.19], [6.66, 0.05, 29.86], [-0.02, 5.89, 28.32], [1.35, 7.99, 28.0], [3.85, 7.31, 28.0], [8.54, 0.73, 27.98], [-2.33, 8.32, 27.05], [-0.75, 7.33, 26.25], [1.85, 6.32, 25.64], [3.36, 8.65, 26.03], [5.77, 7.94, 25.64], [2.24, 0.11, 36.69], [3.44, 2.18, 36.33], [5.86, 1.39, 36.25], [7.37, 3.56, 36.1], [-0.26, 2.51, 35.61], [1.18, 1.38, 34.55], [3.8, 0.67, 34.4], [5.31, 2.84, 34.3], [7.77, 2.07, 34.1], [3.05, 2.05, 32.51], [-1.39, 8.68, 32.29], [7.44, 3.59, 32.16], [5.79, 1.37, 32.15], [4.36, 2.51, 31.2], [3.94, 0.72, 30.29], [1.25, 1.44, 30.29], [8.03, 2.18, 30.15], [5.65, 2.95, 29.85], [2.06, 0.04, 28.41], [3.44, 2.19, 28.08], [5.95, 1.44, 27.89], [7.54, 3.67, 27.81], [-0.36, 2.55, 26.92], [1.19, 1.42, 26.47], [3.84, 0.93, 26.15], [5.45, 2.95, 25.8], [7.87, 1.89, 25.42], [1.21, 3.03, 36.69], [2.41, 5.09, 36.33], [4.82, 4.3, 36.25], [6.34, 6.48, 36.1], [-1.3, 5.42, 35.61], [0.15, 4.3, 34.55], [2.77, 3.58, 34.4], [4.28, 5.76, 34.3], [6.74, 4.99, 34.1], [2.02, 4.96, 32.51], [0.67, 2.85, 32.29], [6.41, 6.51, 32.16], [4.76, 4.29, 32.15], [3.33, 5.43, 31.2], [2.91, 3.64, 30.27], [0.24, 4.34, 30.25], [7.01, 5.08, 30.17], [4.6, 5.89, 29.87], [0.96, 2.99, 28.36], [2.37, 5.07, 28.03], [4.94, 4.28, 27.99], [6.56, 6.56, 27.97], [-1.31, 5.46, 26.9], [0.3, 4.35, 26.22], [2.9, 3.56, 25.94], [4.3, 5.73, 26.33], [6.52, 5.26, 25.65]], "largest_force_eV_per_A": 0.059}, "run_times": ["structure search with the learned potential PET-MAD and D3 (181 atoms): 1,106 s on 16 vCPUs (AMD EPYC).", "r²SCAN+rVV10 potentials and edges of a bulk crystal in our DFT code (40 atoms): 15 s on 16 vCPUs (AMD EPYC).", "HSE06 band edges of a bulk crystal in our DFT code (40 atoms): 206 s on 60 vCPUs (AMD EPYC).", "r²SCAN+rVV10 relaxation of a slab in our DFT code, 8 runs (100 to 181 atoms): 303 to 7,066 s each on 16 vCPUs (AMD EPYC, Intel Xeon).", "r²SCAN+rVV10 single point of a slab in our DFT code, 3 runs (181 atoms): 1,048 to 2,620 s each on 60 vCPUs (AMD EPYC, Intel Xeon).", "r²SCAN+rVV10 single point of a slab in our DFT code, 2 runs (100 atoms): 339 to 471 s each on 16 vCPUs (AMD EPYC, Intel Xeon).", "r²SCAN+rVV10 relaxation of a slab in our DFT code, 2 runs (81 atoms): 56 to 188 s each on 16 vCPUs (AMD EPYC).", "r²SCAN+rVV10 single point of a slab in our DFT code, 2 runs (81 atoms): 47 to 162 s each on 16 vCPUs (AMD EPYC, Intel Xeon)."]}